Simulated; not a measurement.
{"material": "P4₂/mnm TiO₂(100) on Fm-3m SrSe(100)", "family": "junctions of semiconductors and insulators", "design": {"substrate": "SrSe", "film": "TiO2", "fit": 1}, "method": "One abrupt interface between two stoichiometric slabs in vacuum, at 0 K, with the film strained to the substrate. Indices are on the axes of each space group's standard setting. Each crystal was relaxed beforehand in r²SCAN+rVV10 in VASP. The learned potential PET-MAD ranked its faces and endings, and with D3 chose the arrangement, and but for magnetic metals and some other magnets set the film's thinning and inner displacements and each slab's far face, which DFT holds as they are. r²SCAN+rVV10 in our DFT code (PAW, 480 eV, dipole correction) relaxed up to 6 Å on each side of the interface, and the same atoms of each slab alone, for up to three pairs of endings. The values are those of the pair with the highest work of separation less the cost of its two cuts, which is the potential's less what the bare slabs gain in DFT. Band edges are those of the unstrained bulk crystals in HSE06, plus any spin–orbit shift from r²SCAN in VASP, lined up by the atoms' potentials in each slab's middle, and followed to the interface along any field there.", "check_against_measurements": {"summary": "The valence offsets were compared with published measurements on 103 pairs, whatever face was measured, and the conduction offsets on 40, many of them derived from measured gaps. They were 0.91 and 0.93 eV off (root mean square). Half of the valence offsets were within 0.38 eV, but 19 missed by over 1 eV, and the worst by 3.9 eV. Sorted afterwards, those with a face that is said to be made neutral by a partly filled plane, or with a warning of a field, did no better than predicting no change, and those with a gap of over 6 eV were about 1.2 eV off. The work and the dipole are unchecked. About a fifth of the library was added after this comparison: most of its magnets, ordered alloys and semimetals, every crystal of over 24 atoms, and those with Pr, Nd or a noble gas.", "properties": {"valence offset": {"bar": "missed, with a mean error in a change of 0.92 eV, against a bar of 0.35 and 1.76 for predicting no change", "least_change_taken_as_resolved": "0.95 eV"}, "conduction offset": {"bar": "missed, with a mean error in a change of 0.70 eV, against a bar of 0.35 and 1.42 for predicting no change", "least_change_taken_as_resolved": "0.95 eV"}}}, "known_limit": "Our DFT code often warns that a k-mesh, which is shifted off Γ, lacks the crystal's symmetry. For 107 bulk crystals with that warning, the HSE06 gaps were within 0.1 eV of VASP's. Its effect on the slabs is untested.", "warnings": ["Nothing tests how far the two crystals would react in time, or whether this interface could be grown. Other faces, endings or oxygen contents can give very different values."], "substrate": {"formula": "SrSe", "space_group": "Fm-3m", "lattice_lengths_A": [6.251, 6.251, 6.251], "face": "(100)", "cells_in_the_ending": 1, "outer_planes_before_relaxing": "SrSe, SrSe at 3.1 Å", "on_the_relaxed_bare_face": "each element's outermost atom lies at a depth of 0.0 Å for Se and 0.1 Å for Sr", "hse06_gap_eV": 2.94, "r2scan_rvv10_gap_without_spin_orbit_coupling_eV": 2.6, "spin_orbit_coupling_included": true, "bare_ionisation_energy_eV": 4.92, "bare_electron_affinity_eV": 1.98}, "film": {"formula": "TiO2", "space_group": "P4_2/mnm", "lattice_lengths_A": [4.587, 4.587, 2.957], "face": "(100)", "cells_in_the_ending": 1, "outer_planes_before_relaxing": "O, Ti at 0.9 Å, O at 1.8 Å, O at 2.3 Å", "on_the_relaxed_bare_face": "each element's outermost atom lies at a depth of 0.0 Å for O and 1.0 Å for Ti", "note": "The lattice lengths are the unstrained crystal's, and the bare levels the strained film's.", "hse06_gap_eV": 3.37, "r2scan_rvv10_gap_without_spin_orbit_coupling_eV": 2.21, "spin_orbit_coupling_included": false, "bare_ionisation_energy_eV": 8.34, "bare_electron_affinity_eV": 4.96}, "fit": "3 cells of TiO₂(100) on 2 of SrSe(100), with [010] along [011], in 39.1 Å² and 96 atoms; the film is strained by −0.4% and −3.6% in the plane and +2.6% along its normal", "values": {"valence_offset_eV": -2.43, "conduction_offset_eV": -2.0, "work_of_separation_J_per_m2": 0.74, "shortest_distance_across_A": 2.44, "interface_dipole_eV": 0.99, "alignment": "staggered (type II), with the lower conduction edge in TiO₂ and the higher valence edge in SrSe"}, "standard_errors": {}, "definitions": {"valence_offset_eV": "The film's valence edge less the substrate's.", "conduction_offset_eV": "The film's conduction edge less the substrate's.", "work_of_separation_J_per_m2": "The energy to part the interface into two relaxed slabs, with the film still strained.", "shortest_distance_across_A": "The shortest distance between an atom of the substrate and one of the film.", "interface_dipole_eV": "How far joining raises the film's levels against the substrate's, from where a common vacuum level puts them."}, "search": ["the learned potential PET-MAD, with D3's dispersion, relaxed 32 placings, and has a work of separation of 0.95 J/m² for this one", "SrSe ends, before relaxing and in one cell of its face, in SrSe, SrSe at 3.1 Å", "TiO₂ ends, before relaxing and in one cell of its face, in O, Ti at 0.9 Å, O at 1.8 Å, O at 2.3 Å"], "other_endings": [], "bonding": "shortest distance across 2.44 Å (O–Sr, the film's atom first); contacts within 1.17 times their covalent radii and 0.7 Å of both atoms' shortest: O–Sr 7.7 per nm² at 2.44–2.64 Å, Ti–Se 2.6 per nm² at 3.26 Å", "structure": {"cell_A": [[4.42, 0.0, 0.0], [0.0, 8.84, 0.0], [0.0, 0.0, 50.4]], "symbols": "Sr Se Sr Se Sr Se Sr Se Sr Se Sr Se Sr Se Sr Se Sr Se Sr Se Sr Se Sr Se O Ti O O Ti O O Ti O O Ti O O Ti O O Ti O O Ti O O Ti O O Ti O O Ti O O Ti O O Ti O O Ti O O Ti O O Ti O O Ti O O Ti O O Ti O O Ti O O Ti O O Ti O O Ti O O Ti O O Ti O", "substrate_atoms": 24, "positions_from_the_learned_potential_A": [[2.21, 2.21, 7.13], [0.0, 0.0, 7.05], [0.0, 0.0, 10.17], [2.21, 2.21, 10.2], [2.21, 2.21, 13.31], [0.0, 0.0, 13.31], [0.0, 0.0, 16.43], [2.21, 2.21, 16.43], [2.21, 2.19, 19.62], [4.42, 8.84, 19.54], [4.4, 8.83, 22.83], [2.22, 2.23, 22.66], [2.21, 6.63, 7.13], [0.0, 4.42, 7.05], [0.0, 4.43, 10.17], [2.21, 6.63, 10.2], [2.21, 6.63, 13.31], [0.0, 4.42, 13.31], [0.0, 4.42, 16.43], [2.21, 6.63, 16.43], [2.21, 6.64, 19.62], [4.42, 4.42, 19.47], [4.41, 4.42, 22.59], [2.22, 6.6, 22.65], [2.56, 5.88, 43.35], [3.11, 7.34, 42.39], [4.3, 5.88, 41.63], [1.99, 7.35, 40.95], [0.95, 5.88, 40.11], [0.1, 7.35, 39.24], [2.32, 5.88, 38.62], [3.19, 7.35, 37.74], [4.09, 5.88, 36.85], [1.88, 7.35, 36.28], [0.98, 5.87, 35.39], [0.08, 7.34, 34.5], [2.29, 5.87, 33.93], [3.19, 7.35, 33.03], [4.09, 5.88, 32.15], [1.88, 7.35, 31.57], [0.98, 5.87, 30.68], [0.1, 7.34, 29.78], [2.33, 5.86, 29.15], [3.17, 7.33, 28.36], [4.24, 5.88, 27.43], [2.12, 7.32, 26.77], [0.93, 5.91, 25.97], [0.3, 7.43, 25.11], [2.56, 8.82, 43.35], [3.11, 1.45, 42.39], [4.3, 8.83, 41.63], [1.99, 1.45, 40.95], [0.95, 8.82, 40.11], [0.1, 1.46, 39.24], [2.32, 8.82, 38.62], [3.19, 1.45, 37.74], [4.09, 8.83, 36.85], [1.88, 1.45, 36.28], [0.98, 8.82, 35.39], [0.08, 1.45, 34.5], [2.29, 8.82, 33.93], [3.19, 1.45, 33.03], [4.09, 8.83, 32.15], [1.88, 1.45, 31.57], [0.98, 8.82, 30.68], [0.1, 1.46, 29.78], [2.3, 8.82, 29.16], [3.17, 1.48, 28.35], [4.22, 8.82, 27.54], [2.11, 1.48, 26.77], [0.96, 8.82, 26.18], [0.3, 1.37, 25.1], [2.56, 2.93, 43.35], [3.11, 4.4, 42.39], [4.3, 2.93, 41.63], [1.99, 4.4, 40.95], [0.95, 2.93, 40.11], [0.1, 4.4, 39.24], [2.32, 2.93, 38.62], [3.19, 4.4, 37.74], [4.09, 2.93, 36.85], [1.88, 4.4, 36.28], [0.98, 2.92, 35.39], [0.08, 4.39, 34.5], [2.29, 2.92, 33.93], [3.19, 4.4, 33.03], [4.09, 2.93, 32.15], [1.88, 4.4, 31.57], [0.98, 2.92, 30.68], [0.12, 4.4, 29.77], [2.33, 2.94, 29.15], [3.19, 4.4, 28.25], [4.24, 2.92, 27.43], [2.11, 4.4, 26.73], [0.93, 2.88, 25.97], [0.32, 4.4, 25.04]], "relaxed_positions_A": [[2.21, 2.21, 7.13], [0.0, 0.0, 7.05], [0.0, 0.0, 10.17], [2.21, 2.21, 10.2], [2.21, 2.21, 13.31], [0.0, 0.0, 13.31], [0.0, 0.0, 16.43], [2.21, 2.21, 16.43], [2.17, 2.2, 19.6], [4.38, 8.84, 19.63], [4.33, 8.83, 22.84], [2.16, 2.27, 22.8], [2.21, 6.63, 7.13], [0.0, 4.42, 7.05], [0.0, 4.43, 10.17], [2.21, 6.63, 10.2], [2.21, 6.63, 13.31], [0.0, 4.42, 13.31], [0.0, 4.42, 16.43], [2.21, 6.63, 16.43], [2.17, 6.64, 19.6], [4.39, 4.42, 19.5], [4.34, 4.42, 22.55], [2.16, 6.57, 22.77], [2.63, 5.87, 43.21], [3.18, 7.34, 42.26], [4.37, 5.88, 41.5], [2.06, 7.35, 40.81], [1.02, 5.87, 39.97], [0.17, 7.35, 39.1], [2.39, 5.88, 38.49], [3.26, 7.35, 37.61], [4.16, 5.88, 36.72], [1.95, 7.35, 36.15], [1.05, 5.87, 35.26], [0.15, 7.34, 34.36], [2.36, 5.87, 33.79], [3.26, 7.35, 32.9], [4.16, 5.88, 32.01], [1.95, 7.35, 31.44], [1.05, 5.87, 30.55], [0.14, 7.34, 29.7], [2.37, 5.85, 29.03], [3.23, 7.31, 28.24], [4.3, 5.89, 27.33], [2.16, 7.33, 26.66], [0.99, 5.93, 25.79], [0.26, 7.45, 25.07], [2.63, 8.82, 43.21], [3.18, 1.45, 42.26], [4.37, 8.83, 41.5], [2.06, 1.45, 40.81], [1.02, 8.82, 39.97], [0.17, 1.45, 39.1], [2.39, 8.82, 38.49], [3.26, 1.45, 37.61], [4.16, 8.82, 36.72], [1.95, 1.45, 36.15], [1.05, 8.82, 35.26], [0.15, 1.45, 34.36], [2.36, 8.82, 33.79], [3.26, 1.45, 32.9], [4.16, 8.82, 32.01], [1.95, 1.45, 31.44], [1.05, 8.82, 30.55], [0.14, 1.46, 29.7], [2.33, 8.82, 29.04], [3.23, 1.49, 28.23], [4.28, 8.82, 27.48], [2.16, 1.47, 26.65], [1.0, 8.82, 26.1], [0.25, 1.35, 25.07], [2.63, 2.93, 43.21], [3.18, 4.4, 42.26], [4.37, 2.93, 41.5], [2.06, 4.4, 40.81], [1.02, 2.93, 39.97], [0.17, 4.4, 39.1], [2.39, 2.93, 38.49], [3.26, 4.4, 37.61], [4.16, 2.93, 36.72], [1.95, 4.4, 36.15], [1.05, 2.92, 35.26], [0.15, 4.39, 34.36], [2.36, 2.92, 33.79], [3.26, 4.4, 32.9], [4.16, 2.93, 32.01], [1.95, 4.4, 31.44], [1.05, 2.92, 30.55], [0.16, 4.4, 29.68], [2.37, 2.95, 29.03], [3.28, 4.4, 28.06], [4.3, 2.92, 27.33], [2.15, 4.4, 26.59], [0.99, 2.87, 25.78], [0.29, 4.4, 24.96]], "largest_force_eV_per_A": 0.054}, "run_times": ["structure search with the learned potential PET-MAD and D3 (96 atoms): 175 s on 16 vCPUs (AMD EPYC).", "r²SCAN+rVV10 potentials and edges of a bulk crystal in our DFT code, 2 runs (2 to 6 atoms): 4 to 7 s each on 16 vCPUs (AMD EPYC, Intel Xeon).", "HSE06 band edges of a bulk crystal in our DFT code, 2 runs (2 to 6 atoms): 6 s each on 16 vCPUs (AMD EPYC).", "r²SCAN+rVV10 relaxation of a slab in our DFT code, 3 runs (24 to 96 atoms): 24 to 146 s each on 16 vCPUs (AMD EPYC).", "r²SCAN+rVV10 single point of a slab in our DFT code, 3 runs (24 to 96 atoms): 14 to 106 s each on 16 vCPUs (AMD EPYC)."]}